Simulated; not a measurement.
{"material": "amorphous Si₈₃La₁₇ oxynitride with 20% N", "family": "silicate, aluminate and oxynitride glasses", "design": {"Al": 0, "Mg": 0, "Sr": 0, "La": 17, "Y": 0, "Sc": 0, "Ta": 0, "Ti": 0, "nitrogen": 20}, "nominal_atomic_percent": {"Si": 30.28, "La": 6.2, "O": 50.81, "N": 12.7}, "method": "One small cell of this glass, which a learned potential quenched from the melt. r²SCAN in the DFT code relaxed the atoms without spin, in a cell whose volume the potential had set, and HSE06 was run on the result. A gap lies between a cell's highest filled and lowest empty levels at Γ, so tail and defect states count. The formation energy is from the elements' crystals and O₂ and N₂ molecules, with no correction. The quench is many orders of magnitude faster than any real melt's, and the glass has no hydrogen or pores, so a deposited film may be denser or lighter. This composition may crystallise, unmix or lose nitrogen when it is really melted.", "check_against_measurements": "None of these values has been checked against measurements.", "atoms_in_the_cell": {"La": 5, "N": 11, "O": 41, "Si": 25}, "shows_crystalline_order": false, "formation_energy_ev_per_atom": -2.596, "r2scan_gap_ev": 3.418, "hse06_gap_ev": 4.323, "relaxation": {"converged": true, "steps": 7, "energy_change_ev": -0.139, "largest_force_left_ev_per_angstrom": 0.043}, "structure_from_the_learned_potential": {"cubic_cell_side_angstrom": 10.489, "positions_angstrom": {"La": [[7.664, 6.348, 8.405], [2.028, 6.025, 5.124], [2.552, 9.301, 7.499], [8.681, 2.263, 0.562], [5.478, 4.845, 0.6]], "N": [[7.644, 9.709, 4.85], [3.426, 6.014, 0.291], [10.13, 8.765, 0.744], [5.396, 8.254, 3.712], [10.319, 3.759, 1.335], [2.105, 4.649, 2.717], [2.928, 7.314, 2.706], [0.743, 6.296, 0.851], [3.156, 1.763, 2.941], [4.824, 4.163, 2.93], [5.303, 7.795, 0.934]], "O": [[7.118, 4.071, 9.337], [10.057, 9.365, 3.551], [2.475, 2.524, 8.676], [0.451, 3.067, 4.116], [6.015, 3.312, 7.049], [6.638, 9.951, 10.258], [7.9, 7.688, 10.418], [4.936, 2.635, 9.44], [1.428, 10.404, 1.963], [1.159, 7.438, 6.865], [9.974, 9.211, 6.183], [8.665, 6.452, 1.879], [2.162, 4.619, 6.916], [3.362, 3.358, 0.773], [9.777, 8.191, 8.617], [10.12, 5.405, 3.714], [9.083, 6.655, 6.661], [3.982, 9.81, 2.077], [5.528, 8.863, 6.328], [0.417, 2.716, 6.88], [7.502, 9.597, 7.695], [3.687, 8.39, 9.131], [9.631, 1.058, 5.195], [1.758, 1.113, 5.316], [9.434, 0.702, 1.819], [0.613, 4.154, 9.168], [7.983, 7.232, 4.165], [6.884, 3.005, 1.781], [7.214, 1.557, 8.799], [7.387, 9.02, 2.18], [3.392, 7.753, 5.651], [4.097, 2.28, 5.467], [9.332, 5.778, 10.033], [5.471, 6.402, 9.174], [6.1, 0.875, 6.41], [9.098, 0.104, 9.51], [6.519, 2.591, 4.481], [3.188, 0.933, 0.215], [3.798, 10.212, 4.885], [7.504, 4.769, 3.583], [1.116, 9.989, 9.059]], "Si": [[10.366, 9.913, 2.027], [6.308, 2.901, 8.592], [0.408, 2.049, 5.384], [4.327, 7.24, 10.026], [3.373, 3.459, 2.468], [4.505, 8.72, 5.057], [1.45, 3.564, 7.876], [5.684, 2.295, 5.808], [9.576, 7.097, 0.668], [6.804, 8.602, 0.721], [2.912, 0.464, 1.77], [10.255, 9.399, 9.636], [6.752, 9.913, 6.275], [6.391, 3.615, 3.219], [9.354, 9.969, 4.89], [10.106, 7.82, 7.031], [3.408, 2.348, 9.979], [3.215, 1.228, 4.582], [8.581, 5.945, 3.391], [2.324, 6.212, 1.571], [0.448, 4.154, 2.869], [7.555, 10.475, 9.037], [0.166, 4.885, 0.073], [7.092, 8.524, 3.703], [4.296, 8.214, 2.327]]}}, "structure_relaxed_by_dft": {"cubic_cell_side_angstrom": 10.489, "positions_angstrom": {"La": [[7.669, 6.317, 8.408], [2.085, 6.052, 5.097], [2.539, 9.279, 7.532], [8.683, 2.256, 0.579], [5.499, 4.858, 0.602]], "N": [[7.668, 9.699, 4.846], [3.418, 6.01, 0.277], [10.104, 8.748, 0.73], [5.39, 8.288, 3.706], [10.322, 3.752, 1.341], [2.107, 4.657, 2.717], [2.934, 7.322, 2.714], [0.751, 6.29, 0.882], [3.135, 1.766, 2.942], [4.836, 4.156, 2.948], [5.279, 7.807, 0.932]], "O": [[7.128, 4.046, 9.325], [10.075, 9.342, 3.545], [2.475, 2.559, 8.697], [0.439, 3.079, 4.127], [5.992, 3.293, 7.056], [6.646, 9.936, 10.252], [7.862, 7.655, 10.402], [4.933, 2.642, 9.451], [1.421, 10.373, 1.946], [1.157, 7.431, 6.883], [10.002, 9.218, 6.175], [8.657, 6.461, 1.887], [2.158, 4.601, 6.896], [3.395, 3.373, 0.791], [9.757, 8.182, 8.6], [10.124, 5.421, 3.716], [9.053, 6.679, 6.644], [3.981, 9.828, 2.068], [5.535, 8.859, 6.306], [0.408, 2.697, 6.894], [7.494, 9.612, 7.683], [3.685, 8.402, 9.137], [9.649, 1.056, 5.17], [1.768, 1.138, 5.319], [9.437, 0.687, 1.834], [0.59, 4.157, 9.162], [7.962, 7.226, 4.157], [6.921, 3.02, 1.799], [7.187, 1.544, 8.797], [7.399, 8.997, 2.161], [3.392, 7.782, 5.664], [4.099, 2.286, 5.458], [9.341, 5.767, 10.048], [5.489, 6.427, 9.181], [6.094, 0.868, 6.397], [9.103, 0.108, 9.496], [6.545, 2.593, 4.496], [3.161, 0.948, 0.214], [3.803, 10.229, 4.887], [7.5, 4.774, 3.586], [1.104, 9.995, 9.088]], "Si": [[10.362, 9.888, 2.013], [6.295, 2.889, 8.599], [0.415, 2.058, 5.387], [4.314, 7.231, 10.015], [3.38, 3.47, 2.486], [4.497, 8.735, 5.051], [1.442, 3.576, 7.874], [5.679, 2.297, 5.802], [9.584, 7.065, 0.685], [6.788, 8.579, 0.708], [2.898, 0.469, 1.761], [10.243, 9.383, 9.624], [6.759, 9.906, 6.262], [6.4, 3.605, 3.225], [9.38, 9.965, 4.881], [10.099, 7.813, 7.017], [3.409, 2.37, 9.999], [3.216, 1.23, 4.577], [8.584, 5.943, 3.394], [2.34, 6.216, 1.582], [0.449, 4.166, 2.872], [7.558, 10.475, 9.04], [0.18, 4.883, 0.089], [7.091, 8.526, 3.687], [4.29, 8.228, 2.319]]}}, "run_times": ["a learned potential's quench at 7 K/ps in LAMMPS, 4 melts to a run, 4 runs (400 to 403 atoms): 3,292 to 4,931 s each on 4 vCPUs (AMD EPYC, Intel Xeon).", "a learned potential's quench of 6 small cells in LAMMPS (82 atoms): 225 s on 4 vCPUs (AMD EPYC).", "r²SCAN relaxation, 6 runs (77 to 82 atoms): 25 to 45 s each on 16 vCPUs (AMD EPYC, Intel Xeon).", "r²SCAN single point, 6 runs (77 to 82 atoms): 5 to 6 s each on 16 vCPUs (AMD EPYC).", "HSE06 single point, 6 runs (77 to 82 atoms): 11 to 46 s each on 16 vCPUs (AMD EPYC, Intel Xeon)."]}